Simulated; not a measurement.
{"formula": "CsRh3S5", "space_group": "C2/m", "property": "Bader charges", "method": {"name": "r²SCAN, with Bader's analysis of the density", "program": "our DFT code", "known_error": "In our tests on over 100 crystals, our DFT code's and VASP's mean charges of an element differed by 0.01 e in the median, and by about 0.3 e at most, in perchlorates, where our DFT code's match a calculation with all the electrons."}, "notes": ["Sites are numbered by element in the order of the structure's list, and are given only where an element's atoms differ by 0.05 e or more.", "A Bader charge is not an oxidation state: in a salt it's usually smaller, and in an alloy it also counts how the atoms share the space.", "Our own script averages the atoms' charges, and gives any maximum of the density on a bond between two like atoms of a non-metal or metalloid to those atoms."], "caution": "The crystal's structure or ground state is in some doubt; see the notes after the results.", "structure": {"cell": {"a": 19.404, "b": 3.573, "c": 12.285, "beta": 122.77}, "sites": [["Cs", "4i", 0.2464, 0, 0.3367], ["Rh", "2a", 0, 0, 0], ["Rh", "2c", 0, 0, 0.5], ["Rh", "4i", 0.3376, 0, 0.1121], ["Rh", "4i", 0.4853, 0, 0.7327], ["S", "4i", 0.0728, 0, 0.8926], ["S", "4i", 0.0837, 0, 0.4082], ["S", "4i", 0.2416, 0, 0.8904], ["S", "4i", 0.4236, 0, 0.8548], ["S", "4i", 0.4307, 0, 0.3522]], "relaxed_in": "r²SCAN", "starting_structure": "a guess, made by putting other elements into another crystal's structure, and relaxing or resizing it with learned potentials"}, "values": {"mean_charges_e": {"Cs": 0.8, "Rh": 0.61, "S": -0.53}, "charges_of_unlike_sites_e": {"Rh1": 0.65, "Rh2": 0.63, "Rh3": 0.6, "Rh4": 0.59, "S1": -0.54, "S2": -0.55, "S3": -0.42, "S4": -0.59, "S5": -0.52}, "mean_basin_volumes_Å3": {"Cs": 32.8, "Rh": 14.2, "S": 20.7}}, "ground_state": {"method": "r²SCAN", "program": "our DFT code", "energy_above_hull_meV_per_atom": 0, "magnetic_order": "none"}, "notes_on_the_results": {"notes": ["The remaining notes are on the crystal's structure and ground state.", "In r²SCAN, a gap as narrow as this crystal's is often half the real one, or less."]}, "run_times": {"this_property": ["Our DFT code, r²SCAN single point with Bader charges (18 atoms, 135 k-points): 17 s on 16 vCPUs (Intel Xeon)."]}}